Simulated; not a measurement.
{"property": "binding of a point defect to a dislocation", "host": "Nb", "host_structure": "bcc", "dislocation": "1/2⟨111⟩ edge dislocation", "burgers_vector": "1/2⟨111⟩, 2.83 Å long", "line": "⟨112⟩", "glide_plane": "{110}", "defect": "Sn in place of Nb", "series": ["Substitutes for Nb, and its vacancy, at the 1/2⟨111⟩ edge dislocation in Nb, by defect", "Sn in place of Nb at the dislocations of Nb, by dislocation", "Substitutional Sn at the 1/2⟨111⟩ edge dislocation in bcc elements, by host"], "definition": "The defect's energy in the perfect crystal less that at its best place found at the core, each over the same cell without it, so that a positive value means attraction. The defect is defined by the atoms added and removed, and may take any shape.", "cell": "A periodic cell of 414 atoms, 8.0 Å long along the line, has two straight dislocations of opposite sign. Each lies 20 Å from the nearest other, and the cell was strained to cancel its mean normal stresses across the line, which leaves shear stresses of up to 0.2 GPa. One dislocation takes the defect.", "method": "Plane-wave PAW DFT in our DFT code, at 0 K, with no vibrations or spin–orbit coupling. Every run has a cutoff of 330 eV (the middle of its fade, and below the program's default for many elements) and Gaussian smearing of 0.25 eV. PBEsol relaxed the structures, at its own lattice. The values in r²SCAN and RPBE are single points on those, scaled to each one's own volume. Each supercell's energy follows our DFT code's search for lower electronic states, magnetic ones included. The reference is a perfect supercell of 216 atoms with the same length along the line. Forces are under 0.02 eV/Å, with the atoms over 11 Å across the line from the defect held, on a 1×1×2 k-mesh that is shifted by a quarter step. Half-shifted meshes of 2×2×8 and 3×3×8 in the two cells, run from the same moments with no new search, change PBEsol's binding by +0.06 eV, which is added to each method's value. They also decide between places within 0.08 eV.", "search": "At the core the learned potential PET-MAD made 47 relaxations, from unlike sites and from random leaps. DFT relaxed 5 structures: the lowest of those and some sites picked for their strain or bonding. The perfect crystal was searched likewise, with 1 in DFT.", "known_errors": "This kind of calculation narrowly missed its check against measurements. r²SCAN gave 9 of 13 bindings within a factor of 1.5 (median error 18%), while H in Al, N in Fe, O in Ta and Ag in Al were 36 to 70% too weak. Differences between like cases had 13 of 16 signs right, but a median error of 53%, where 50% was allowed. That covers only the hosts Al, Fe, Ni, Cu, Ag, Ta and W. In a test with embedded-atom potentials, this cell bound a vacancy 8% more strongly in W and 2% more strongly in Fe than a cell over twice as wide. In 5 DFT repeats, a line at least half as long again changed the binding by 0.015 eV (3%) on average. In 11 random cases, a search twice as wide and from another seed changed none by over 0.03 eV (3%). On nine bindings in Al, Cu, Mo and W, eight of them in smaller cells, r²SCAN in VASP differed by 0.012 eV (2%) on average, and by at most 0.035 eV (9%). On 27 in Al, Nb and Ta it differed by 0.029 eV (4%) on average, and most for Fe, whose moments differed too: by 0.12 eV (14%) in Ta, and by 0.23 eV in Nb, where our DFT code found no binding. In 58 tests of r²SCAN, PBEsol and RPBE on small cells, these settings gave forces within 0.5% of those at 600 eV with the default cores.", "binding_energy_eV": {"PBEsol": 0.08, "r²SCAN": -0.01, "RPBE": 0.09}, "agreement": "At least one is within 0.03 eV of zero, so the sign is unsure. They span 0.10 eV, or 167% of their mean size.", "by_place": {"about": "PBEsol's binding at each unlike place that it relaxed, on the relaxations' mesh, plus the finer meshes' change of the best place's binding. So the other rows can be 0.1 eV off.", "columns": ["x from the core's middle (Å)", "y", "the clean site's volume (% over the crystal's)", "nearest atoms", "binding (eV)"], "rows": [[0.4, 1.9, 12.2, "14 Nb at 2.85–3.54 Å", 0.08], [-0.7, 1.9, 12.0, "13 Nb at 2.84–3.45 Å", 0.08], [13.4, 0.0, 0.1, "14 Nb at 2.91–3.28 Å", -0.04, "between the dislocations"], [-1.0, -0.7, -3.5, "12 Nb at 2.69–3.23 Å", -0.12], [-1.9, -0.7, -3.3, "12 Nb at 2.70–3.29 Å", -0.19]]}, "structures_in_PBEsol": {"about": "Of the main states. Atoms are given in Å from the guest, with z along the line, and at the core y normal to {110}. The crystal's nearest neighbours are 2.83 Å apart. A Löwdin charge depends on its basis, and suits only a comparison of the two places.", "clean_core": {"atoms_unlike_the_crystal's_by_common_neighbour_analysis_in_8.02_ang_of_line": {"other": 13}}, "at_the_core": {"ang_from_the_core's_middle": 1.9, "side": "away from the extra half-plane (stretched)", "clean_site's_Voronoi_volume_percent_over_the_crystal's": 12.2, "nearest_atoms": "14 Nb at 2.85–3.54 Å", "ang_off_its_site": 0.07, "host_atoms_that_moved_over_0.3_bonds": 0, "Lowdin_charge_e": -0.41, "moment_added_to_the_cell_muB": 0.0, "atoms": ["Sn 0.00 0.00 0.00", "Nb 1.02 2.28 -1.37", "Nb -1.06 2.27 1.38", "Nb 0.38 -2.50 1.40", "Nb -0.50 -2.51 -1.36", "Nb 1.14 -0.07 2.80", "Nb -1.18 -0.08 -2.78", "Nb 3.23 0.07 0.05", "Nb 1.97 2.21 1.36", "Nb -2.01 2.19 -1.34", "Nb -3.27 0.04 -0.05", "Nb 2.18 0.01 -2.58", "Nb -2.22 -0.01 2.59", "Nb 2.07 -2.47 -1.19", "Nb -2.19 -2.51 1.20", "Nb 2.93 -2.39 1.45", "Nb -3.04 -2.42 -1.46"]}, "in_the_perfect_crystal": {"nearest_atoms": "14 Nb at 2.91–3.26 Å", "ang_off_its_site": 0.0, "host_atoms_that_moved_over_0.3_bonds": 0, "Lowdin_charge_e": -0.38, "moment_added_to_the_cell_muB": 0.0, "atoms": ["Sn 0.00 0.00 0.00", "Nb -0.97 2.38 1.37", "Nb 0.97 -2.38 -1.37", "Nb 2.91 -0.01 0.00", "Nb -2.91 0.01 0.00", "Nb 0.97 2.38 -1.37", "Nb -0.97 -2.38 1.37", "Nb -0.97 0.00 -2.75", "Nb 0.97 0.00 2.75", "Nb -1.88 0.00 2.62", "Nb 1.88 0.00 -2.62", "Nb 1.88 2.30 1.33", "Nb -1.88 -2.30 -1.33", "Nb -1.88 2.30 -1.33", "Nb 1.88 -2.30 1.33"]}}, "run_times": ["PBEsol relaxation of the host alone in the dipole's cell, with a search for lower electronic states, in our DFT code (414 atoms): 116 s on one H200.", "a search of a defect's sites and shapes, with the learned potential PET-MAD, 2 runs (216 to 414 atoms): 69 to 73 s each on 16 vCPUs (AMD EPYC, Intel Xeon).", "PBEsol relaxation of the defect in the dipole's cell, with a search for lower electronic states, in our DFT code, 5 runs (414 atoms): 79 to 84 s each on one H100.", "PBEsol single point of the host alone in the dipole's cell, on a finer mesh, in our DFT code (414 atoms): 38 s on one H200.", "PBEsol single point of the defect in the dipole's cell, on a finer mesh, in our DFT code, 2 runs (414 atoms): 34 to 37 s each on one H100.", "r²SCAN single point of the defect in the dipole's cell, with a search for lower electronic states, in our DFT code (414 atoms): 126 s on one H100.", "r²SCAN single point of the host alone in the dipole's cell, with a search for lower electronic states, in our DFT code (414 atoms): 129 s on one H200.", "RPBE single point of the defect in the dipole's cell, with a search for lower electronic states, in our DFT code (414 atoms): 69 s on one H100.", "RPBE single point of the host alone in the dipole's cell, with a search for lower electronic states, in our DFT code (414 atoms): 71 s on one H200.", "PBEsol relaxation of the host alone in the perfect supercell, with a search for lower electronic states, in our DFT code (216 atoms): 700 s on 16 vCPUs (AMD EPYC).", "PBEsol relaxation of the defect in the perfect supercell, with a search for lower electronic states, in our DFT code (216 atoms): 27 s on one H100.", "PBEsol single point of the host alone in the perfect supercell, on a finer mesh, in our DFT code (216 atoms): 21 s on one H100.", "PBEsol single point of the defect in the perfect supercell, on a finer mesh, in our DFT code (216 atoms): 20 s on one H100.", "r²SCAN single point of the defect in the perfect supercell, with a search for lower electronic states, in our DFT code (216 atoms): 42 s on one H100.", "r²SCAN single point of the host alone in the perfect supercell, with a search for lower electronic states, in our DFT code (216 atoms): 1,502 s on 16 vCPUs (AMD EPYC).", "RPBE single point of the defect in the perfect supercell, with a search for lower electronic states, in our DFT code (216 atoms): 26 s on one H100.", "RPBE single point of the host alone in the perfect supercell, with a search for lower electronic states, in our DFT code (216 atoms): 779 s on 16 vCPUs (AMD EPYC)."]}